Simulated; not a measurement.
{"property": "segregation of a dopant, solute or vacancy to a planar fault", "host": "AlP", "host_structure": "zinc-blende", "fault": "intrinsic stacking fault on (1 1 1)", "guest": "As on a site of P, neutral", "series": ["Guests on sites of P at the intrinsic stacking fault on (1 1 1) in zinc-blende AlP"], "definition": "A segregation energy is that of the cell with the guest at a site, less that with it at the reference, 12.2 Å from the fault's middle. A negative one means that the fault binds the guest. The record is for this charge alone, which needn't be the stable one.", "method": "r²SCAN in VASP 6.6.1, with plane waves and PAW, in a fixed periodic cell of 192 sites, in which the faults lie 25 Å apart and the guest 13.4 Å from its images. The learned potential PET-MAD, which knows no charge, relaxed 24 starts, with the guest or its neighbours pushed off each site. r²SCAN relaxed every atom, from each ideal site, shaken and without symmetry. It took the PAW files P, Al and As, and our own optimiser moved the atoms. Any Bader charges are critic2's, on VASP's grid, and any moments are within the PAW spheres. The plane waves had a cutoff of 350 eV, with Gaussian smearing of 0.01 eV, and energies are taken to zero width. The k-mesh was 2×2×1, shifted off Γ. Each final structure was run with and without spin, unless it had closed shells and a gap of over 0.4 eV, and the lower state kept. HSE06 and PBEsol repeated the main sites as single points on r²SCAN's structures, at 350 and 350 eV. The structures were scaled by 1.000 for PBEsol, which brings the pure host to that functional's own volume. HSE06 began from r²SCAN's spin, at the one k-point (¼, ¼, ¼) and with a coarser grid for the orbitals, and its energies add r²SCAN's change from those to its own mesh and grid. There is no spin–orbit coupling, and no vibration or temperature. Neighbours are listed out to 2.89 Å, or to 1.22 times the nearest one's distance if that is more. The clean fault's and the perfect crystal's values are from smaller cells, with their own meshes and cutoffs.", "known_errors": "No segregation energy has been checked against a measurement. Wider or longer cells moved ten guests' energies by 0.003 eV (3%) on average, and at most by 0.019. A search with about three times the starts, and harder shakes, changed one of 32 cases drawn at random by over 0.01 eV: an interstitial H, by 0.08. None of those guests had a lone pair. Any checks and tests that are quoted were made in another program, our DFT code, on like cells. On 33 cases in semiconductors, the two programs' segregation energies differed on average by 0.005 eV (2%) in r²SCAN and 0.004 (2%) in HSE06, and at most by 0.04 of 1.5 eV.", "segregation_energy_on_the_site_nearest_the_fault's_middle_eV": {"r2SCAN": -0.006, "HSE06": -0.004, "PBEsol": -0.004}, "agreement": "Every method is within 0.01 of zero.", "sites": [{"height_ang": -0.4, "segregation_energy_eV": {"r2SCAN": -0.006, "HSE06": -0.004, "PBEsol": -0.004}, "r2SCAN": {"without_the_guest": {"stacking": "hexagonal", "neighbours_ang": "3 Al at 2.371, 1 Al at 2.377"}, "neighbours_ang": "3 Al at 2.432, 1 Al at 2.439", "move_off_the_site_ang": 0.0, "bader_charge_e": -2.0, "gap_on_a_mesh_that_misses_the_band_edges_eV": 2.22}}, {"height_ang": 2.77, "segregation_energy_eV": {"r2SCAN": -0.005, "HSE06": -0.003, "PBEsol": -0.003}, "r2SCAN": {"without_the_guest": {"stacking": "hexagonal", "neighbours_ang": "3 Al at 2.369, 1 Al at 2.377"}, "neighbours_ang": "3 Al at 2.429, 1 Al at 2.440", "move_off_the_site_ang": 0.0, "bader_charge_e": -2.0, "gap_on_a_mesh_that_misses_the_band_edges_eV": 2.22}}, {"height_ang": -3.57, "segregation_energy_eV": {"r2SCAN": -0.002}, "r2SCAN": {"without_the_guest": {"stacking": "cubic", "neighbours_ang": "4 Al at 2.371"}, "neighbours_ang": "4 Al at 2.433", "move_off_the_site_ang": 0.0, "bader_charge_e": -2.0, "gap_on_a_mesh_that_misses_the_band_edges_eV": 2.22}}, {"height_ang": 5.93, "segregation_energy_eV": {"r2SCAN": -0.001}, "r2SCAN": {"without_the_guest": {"stacking": "cubic", "neighbours_ang": "4 Al at 2.369"}, "neighbours_ang": "4 Al at 2.431", "move_off_the_site_ang": 0.0, "bader_charge_e": -2.0, "gap_on_a_mesh_that_misses_the_band_edges_eV": 2.22}}, {"height_ang": -9.89, "segregation_energy_eV": {"r2SCAN": 0.0}, "r2SCAN": {"without_the_guest": {"stacking": "cubic", "neighbours_ang": "4 Al at 2.369"}, "neighbours_ang": "4 Al at 2.431", "move_off_the_site_ang": 0.0, "bader_charge_e": -2.0, "gap_on_a_mesh_that_misses_the_band_edges_eV": 2.23}}, {"height_ang": 12.25, "role": "the reference", "stands_at_eV": 0.0, "r2SCAN": {"without_the_guest": {"stacking": "cubic", "neighbours_ang": "4 Al at 2.369"}, "neighbours_ang": "4 Al at 2.431", "move_off_the_site_ang": 0.0, "bader_charge_e": -2.0, "gap_on_a_mesh_that_misses_the_band_edges_eV": 2.23}}], "change_in_the_fault's_energy_for_each_percent_of_those_sites_mJ_per_m2": {"about": "It's an estimate for dilute guests spread at random, with no segregation. One part sums the energies on the 4 atomic planes of P nearest the fault, and is uncertain by about 0.2, from the reference alone. The other is from the fault's own stress, as each per cent changes the lattice by +0.036%, taken as alike along all axes.", "r2SCAN": 0.0, "its_parts": {"from_the_sites": -0.2, "from_the_lattice": 0.2}}, "relaxation_volume_at_the_reference_from_the_cell's_pressure_r2SCAN_ang3": 4.4, "clean_fault_r2SCAN": {"energy_mJ_per_m2": 22.9, "expansion_along_the_normal_ang": 0.022, "volume_for_each_site_ang3": 20.5}, "perfect_crystal_r2SCAN": {"space_group": "F-43m (216)", "unstrained_cell_to_which_the_indices_refer": {"a_ang": 5.472, "b_ang": 5.472, "c_ang": 5.472, "alpha": 90.0, "beta": 90.0, "gamma": 90.0}, "bulk_modulus_at_fixed_shape_and_sites_GPa": 91, "unstrained_gap_on_its_own_denser_mesh_eV": 1.92}, "structures_r2SCAN": {"about": "The atoms are those nearest the guest, in Å from it, with z along the fault's normal.", "cell_ang": [[11.608, -6.702, 0.0], [0.0, 13.404, 0.0], [0.0, 0.0, 25.297]], "at_a_height_of_-0.4_ang": ["As 0.000 0.000 0.000", "Al -0.001 -2.290 0.818", "Al 1.983 1.145 0.819", "Al -1.984 1.144 0.819", "Al -0.001 -0.001 -2.439", "P 3.884 0.000 0.002", "P -1.943 3.363 0.002", "P 1.944 3.363 0.001", "P 1.941 -3.365 0.002", "P -3.886 0.000 0.001", "P -1.942 -3.367 0.002", "P 1.942 1.121 -3.186", "P -0.001 -2.245 -3.186", "P -1.945 1.122 -3.186", "P 1.944 1.121 3.189", "P 0.000 -2.245 3.189", "P -1.944 1.122 3.189", "Al 0.000 -0.001 3.953"], "at_the_reference": ["As 0.000 0.000 0.000", "Al -1.984 -1.146 0.809", "Al 0.001 2.292 0.809", "Al 1.984 -1.145 0.809", "Al 0.000 0.000 -2.432", "P 3.886 0.000 -0.003", "P 1.944 -3.365 -0.003", "P -3.886 0.000 -0.004", "P -1.943 3.365 -0.003", "P -1.942 -1.122 3.174", "P 0.000 2.244 3.174", "P 1.944 3.367 -0.003", "P 1.944 -1.122 3.174", "P -1.943 -3.366 -0.003", "P 1.944 1.122 -3.176", "P 0.001 -2.244 -3.176", "P -1.943 1.123 -3.177"]}, "run_times": ["r²SCAN relaxation of the perfect crystal, in VASP (2 atoms): 87 s on 16 vCPUs (Intel Xeon).", "r²SCAN relaxation of a fault, with single points of it and of the perfect crystal, in VASP (16 atoms): 332 s on 32 vCPUs (AMD EPYC).", "a search of a guest's sites and forms on the learned potential PET-MAD (192 atoms): 107 s on 16 vCPUs (AMD EPYC).", "r²SCAN runs of the wide cell without a guest, in VASP, 2 runs (192 atoms): 803 to 2,170 s each on 32 vCPUs (AMD EPYC).", "r²SCAN relaxation and single point of a guest at one site, in VASP, 6 runs (192 atoms): 942 to 1,818 s each on 32 vCPUs (AMD EPYC).", "HSE06 single points on r²SCAN's structures, in VASP, 3 runs (192 atoms): 1,059 to 1,114 s each on 32 vCPUs (AMD EPYC, Intel Xeon).", "PBEsol search for the perfect crystal's volume, in VASP (2 atoms): 7 s on 16 vCPUs (Intel Xeon).", "PBEsol single points on r²SCAN's structures, in VASP, 3 runs (192 atoms): 170 to 217 s each on 32 vCPUs (AMD EPYC)."]}